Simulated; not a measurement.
{"subject": "Segregation of P to the Σ3 (112)[1-10] symmetric tilt boundary of W (bcc)", "series": ["Guests at the Σ3 (112)[1-10] symmetric tilt boundary of W (bcc), in which the guest changes", "P at the grain boundaries of W (bcc), in which the boundary changes", "P at the Σ3 (112)[1-10] symmetric tilt boundary of bcc metals, in which the host changes"], "method": "Plane-wave PAW r²SCAN, at a cutoff of 330 eV, with no spin–orbit coupling, zero-point energy or entropy. The periodic cell has 120 sites and one guest for every 0.74 nm² of the boundary, 9.0 Å from its images. Its size is fixed, and its second boundary, whose atoms are held, is 13.0 Å away. The learned potential PET-MAD proposed forms at the boundary from 42 starts. r²SCAN relaxed 4 of those forms, mostly the likeliest to be lowest. The perfect crystal, in a cell of 128 sites, was searched likewise. The starts had the guest both on sites and in holes, and an atom that it replaces goes to the perfect crystal. A guest beside a vacancy wasn't tried, and a large one may lie lower there. Relaxations ran to 0.015 eV/Å, looser than the program's default, on 6 k-points with a Gaussian smearing of 0.25 eV. Each energy is a single point on 30 k-points, at a smearing of 0.15 eV, with a search for lower electronic states, extrapolated to no smearing. In those the program solves a few k-points and interpolates to the rest, which isn't its default, and the search's trials take a coarser mesh. The other cells' meshes are about as dense. The other methods are such single points on r²SCAN's lowest structures, scaled to their own volume of W: PBEsol (330 eV, lengths × 0.9952) and RPBE (330 eV, lengths × 1.0091). Neighbours are an element's atoms up to 1.25 times as far as its nearest. A segregation energy is a form's energy less that of the guest's lowest form in the perfect crystal, so a negative one means that the boundary binds it. Whether the guest would dissolve or precipitate isn't tested.", "known_errors": "In our tests on 14 cases in metals, twice the area moved the lowest segregation energy by 0.04 eV on average (6% of the mean size, and at most 0.20 eV), and the change in the work of separation by 0.05 eV on average (5% of the mean size, and at most 0.39 eV). Harder searches on other potentials found a form over 0.05 eV lower, in the bulk or at the boundary, in none of 40 random cases, and on the faces in 1 of 40.", "lab_check": "This sort missed its lab check, of segregation energies in metals. Differences between guests' enthalpies in one metal were off by 0.43 eV, or 139% of their measured size. The median of three of our higher-energy boundaries stood for a polycrystal. Ours is the lowest site's energy at 0 K, while a measurement is made hot, and averages over many sites.", "clean_boundary": {"method": "r²SCAN", "crystal": "bcc", "sigma": 3, "disorientation_deg": 60.0, "energy_J_m2": 0.831, "excess_volume_A": 0.09, "work_of_separation_J_m2": 6.65, "roomiest_hole_radius_A": 1.97, "roomiest_hole_radius_in_the_bulk_A": 1.77, "repeat_in_coincidence_cells": 1, "found_by": "A search of 3,727 trials on interatomic potentials, ranked by the learned PET-MAD, varied the grains' slide, the boundary's number of atoms and its repeat, at the crystal's composition. r²SCAN relaxed the lowest candidates, and this is the lowest of those that ended soundly, or the simplest that ties with it."}, "in_the_perfect_crystal": [{"form": "in place of W", "r²SCAN": {"site_without_the_guest": {"neighbours": "14 W at a mean 2.92 Å", "Voronoi_volume_A3": 15.9}, "guest_to_neighbours_A": {"W": [2.73, 2.73, 2.73, 2.73, 2.74, 2.74, 2.74, 2.74, 3.17, 3.17, 3.17, 3.17, 3.17, 3.17]}, "guest_Voronoi_volume_A3": 15.8, "largest_move_of_the_host_A": 0.01, "guest_Bader_charge_e": -0.93}}], "at_the_boundary": [{"form": "in place of W, 1.4 Å from the plane", "such_places_per_nm2": 16.26, "r²SCAN": {"site_without_the_guest": {"neighbours": "13 W at a mean 2.91 Å", "Voronoi_volume_A3": 16.2}, "guest_to_neighbours_A": {"W": [2.59, 2.65, 2.65, 2.69, 2.7, 2.76, 2.84, 2.85, 3.05, 3.12, 3.12]}, "guest_Voronoi_volume_A3": 15.7, "largest_move_of_the_host_A": 0.15, "guest_Bader_charge_e": -0.98, "segregation_energy_eV": -0.73}}, {"form": "in place of W, on the plane (the roomiest site)", "such_places_per_nm2": 8.13, "r²SCAN": {"site_without_the_guest": {"neighbours": "14 W at a mean 2.96 Å", "Voronoi_volume_A3": 16.5}, "guest_to_neighbours_A": {"W": [2.68, 2.7, 2.71, 2.74, 2.75, 2.76, 2.76, 2.77, 3.2, 3.21, 3.21, 3.22, 3.23, 3.24]}, "guest_Voronoi_volume_A3": 16.1, "largest_move_of_the_host_A": 0.08, "guest_Bader_charge_e": -0.95, "segregation_energy_eV": -0.19}}, {"form": "in place of W, 2.6 Å from the plane (the tightest site)", "such_places_per_nm2": 16.26, "r²SCAN": {"site_without_the_guest": {"neighbours": "14 W at a mean 2.93 Å", "Voronoi_volume_A3": 15.9}, "guest_to_neighbours_A": {"W": [2.7, 2.7, 2.71, 2.72, 2.75, 2.75, 2.76, 2.77, 3.14, 3.14, 3.15, 3.18, 3.19, 3.3]}, "guest_Voronoi_volume_A3": 15.8, "largest_move_of_the_host_A": 0.07, "guest_Bader_charge_e": -0.94, "segregation_energy_eV": -0.04}}], "lowest_form": {"segregation_energy_eV": {"r²SCAN": -0.73, "PBEsol": -0.58, "RPBE": -0.61}, "agreement": "The methods agree on the sign. In r²SCAN, PBEsol and RPBE the boundary binds the guest. They span 0.15 eV, or 21% of the largest."}, "cohesion": {"method": "The cell is parted at the weakest cut that was found for the clean boundary (others may be as weak) by 13 Å of vacuum, with a dipole correction, and relaxed. The change in the work of separation is the guest's energy on the faces less that in its lowest form at the boundary (Rice and Wang's measure), so a positive one strengthens it and a negative one embrittles it. This is ideal brittle parting, with no plasticity, and it matters only as far as the guest gathers there. r²SCAN relaxed 2 of the potential's forms on the faces.", "lab_check": "This sort passed its lab check, of the sign of a guest's effect on cohesion in metals. Most of those measurements are loose, and the size of the change is unchecked.", "with_the_guest_in_its_lowest_form_on_or_just_under_either_face": {"form": "added, 1.0 Å beyond the outermost plane of a face", "r²SCAN": {"guest_to_neighbours_A": {"W": [2.48, 2.48, 2.54, 2.61]}, "largest_move_of_the_host_A": 0.09, "guest_Bader_charge_e": -0.91, "change_in_work_function_eV": 0.18, "segregation_energy_eV": -3.93}, "change_in_work_of_separation_eV_per_guest": {"r²SCAN": -3.2, "PBEsol": -2.83, "RPBE": -2.99}, "at_this_coverage": {"r²SCAN": {"J_m2": -0.69, "percent_of_the_clean_work": -10.4}}, "agreement": "The methods agree on the sign. In r²SCAN, PBEsol and RPBE it lowers the work of separation of the boundary. They span 0.37 eV, or 12% of the largest."}, "with_the_guest_left_where_that_cut_finds_it": {"form": "in place of W, in the outermost plane of a face", "r²SCAN": {"site_without_the_guest": {"neighbours": "8 W at a mean 2.82 Å"}, "guest_to_neighbours_A": {"W": [2.53, 2.67, 2.67, 2.68, 2.73, 2.98, 2.98, 3.14]}, "largest_move_of_the_host_A": 0.1, "guest_Bader_charge_e": -1.0, "change_in_work_function_eV": -0.06, "segregation_energy_eV": -3.62}, "change_in_work_of_separation_eV_per_guest": {"r²SCAN": -2.89, "PBEsol": -2.59, "RPBE": -2.65}, "at_this_coverage": {"r²SCAN": {"J_m2": -0.63, "percent_of_the_clean_work": -9.4}}, "agreement": "The methods agree on the sign. In r²SCAN, PBEsol and RPBE it lowers the work of this parting, which isn't the easiest. They span 0.30 eV, or 10% of the largest."}}, "structure": {"about": "The lowest form at the boundary, relaxed in r²SCAN, in Å, from the guest outwards. The boundary is normal to z.", "cell": [[8.963, 0.0, 0.0], [4.482, 8.233, 0.0], [0.0, 0.0, 26.052]], "atoms": "P 0.00 0.00 0.00; W 0.00 -0.92 -2.42; W 2.23 0.88 -1.13; W -2.23 0.88 -1.13; W 0.00 2.68 0.12; W 0.00 0.01 2.70; W 0.00 -2.76 0.11; W 2.24 -0.94 1.47; W -2.25 -0.94 1.47; W 0.00 1.83 -2.44; W 2.23 -1.86 -1.13; W -2.24 -1.86 -1.13; W 2.28 1.82 1.48; W -2.29 1.82 1.48; W 0.00 -2.74 2.85; W 0.00 2.77 2.84; W 2.24 -0.01 -3.72; W -2.24 -0.01 -3.72; W 2.23 3.62 -1.14; W 0.00 -3.67 -2.44; W -2.24 3.62 -1.14; W -4.49 -0.02 0.11; W 2.23 -3.68 1.49; W -2.24 -3.68 1.49; W 2.23 0.91 4.10; W -2.24 0.91 4.10; W 2.23 -1.83 4.10; W -2.24 -1.83 4.10; W 0.00 0.90 -5.03; W 2.24 2.73 -3.73; W -2.24 2.73 -3.73; W 2.24 -2.76 -3.73; W -2.24 -2.76 -3.73; W -4.49 -0.93 -2.44; W 4.48 2.75 0.11; W -4.48 -2.79 0.12; W 4.48 -0.01 2.84; W 0.00 -1.84 -5.02; W 4.48 1.82 -2.44; W 0.00 -0.90 5.37; W 0.00 1.83 5.37; W 2.24 3.66 4.11; W -2.24 3.66 4.11; W -4.49 -2.72 2.85; W 4.48 2.74 2.84; W 0.00 3.64 -5.01; W -4.49 -3.65 -2.43; W 0.00 -3.65 5.41; W 2.24 -0.93 -6.32; W -2.25 -0.93 -6.32; W 4.48 0.90 -5.02; W 2.24 1.82 -6.32; W -2.25 1.82 -6.32; W -4.49 -1.84 -5.02; W 2.24 0.01 6.68; W -2.24 0.01 6.68; W -4.49 -0.90 5.40; W 4.48 1.83 5.39; W 2.24 -2.74 6.69; W -2.24 -2.74 6.69; W 2.23 2.75 6.69; W -2.24 2.75 6.69; W 0.00 -0.02 -7.61; W 2.24 -3.67 -6.32; W -2.24 -3.67 -6.32; W 4.48 3.65 -5.02; W -4.48 -3.65 5.40; W 0.00 0.91 7.98; W 0.00 2.73 -7.61; W 0.00 -2.76 -7.61; W 0.00 -1.83 7.98; W 0.00 3.66 7.98; W -4.49 -0.02 -7.61; W 4.48 0.92 7.98; W 2.24 0.91 -8.91; W -2.24 0.91 -8.91; W 4.48 2.73 -7.61; W -4.49 -2.76 -7.61; W -4.49 -1.83 7.99; W 2.24 -1.83 -8.91; W -2.25 -1.83 -8.91; W 2.24 -0.92 9.28; W -2.25 -0.92 9.28; W 2.23 1.83 9.28; W -2.25 1.83 9.28; W 4.48 3.66 7.98; W 2.24 3.66 -8.91; W -2.24 3.66 -8.91; W 0.00 -0.92 -10.17; W 2.24 -3.66 9.28; W -2.25 -3.66 9.28; W 0.00 1.82 -10.17; W -0.01 -0.01 10.57; W 0.00 -3.67 -10.17; W -0.01 2.73 10.57; W -0.01 -2.75 10.57; W -4.49 -0.92 -10.17; W 4.48 1.82 -10.17; W -4.49 -0.01 10.57; W -4.49 -3.67 -10.17; W 2.24 0.01 -11.54; W -2.24 0.01 -11.54; W 4.48 2.73 10.57; W -4.49 -2.76 10.57; W 2.24 -2.73 -11.54; W -2.24 -2.73 -11.54; W 2.24 2.76 -11.54; W -2.24 2.76 -11.54; W 2.24 0.92 11.87; W -2.25 0.92 11.87; W 2.24 -1.83 11.87; W -2.25 -1.83 11.87; W 2.24 3.66 11.87; W -2.25 3.66 11.87; W 0.00 -0.92 -12.91; W 0.00 1.82 -12.91; W 0.00 -3.67 -12.91; W -4.49 -0.92 -12.91; W 4.48 1.82 -12.91; W -4.49 -3.67 -12.91"}, "run_times": ["relaxations with the learned potential PET-MAD, which propose the guest's sites, 3 runs (120 to 128 atoms): 69 to 184 s each on 16 vCPUs (AMD EPYC).", "r²SCAN relaxation, 15 runs (120 to 129 atoms): 101 to 907 s each on 8 vCPUs (AMD EPYC, AMD EPYC 9755, Intel Xeon).", "r²SCAN single point, with a search for lower electronic states, in the DFT code, 2 runs (128 atoms): 31 to 33 s each on one H200.", "PBEsol stresses of the perfect crystal, for its lattice, in the DFT code (1 atoms): 4 s on 16 vCPUs (AMD EPYC).", "PBEsol single point, with a search for lower electronic states, in the DFT code, 3 runs (120 to 128 atoms): 14 to 28 s each on one H200.", "RPBE stresses of the perfect crystal, for its lattice, in the DFT code (1 atoms): 5 s on 16 vCPUs (AMD EPYC).", "RPBE single point, with a search for lower electronic states, in the DFT code, 3 runs (120 to 128 atoms): 12 to 31 s each on one H200.", "r²SCAN single point, with a search for lower electronic states, in the DFT code, 7 runs (120 to 121 atoms): 423 to 2,392 s each on 16 vCPUs (AMD EPYC, Intel Xeon).", "PBEsol single point, with a search for lower electronic states, in the DFT code, 4 runs (120 to 121 atoms): 209 to 769 s each on 16 vCPUs (AMD EPYC, Intel Xeon).", "RPBE single point, with a search for lower electronic states, in the DFT code, 4 runs (120 to 121 atoms): 234 to 1,143 s each on 16 vCPUs (AMD EPYC, Intel Xeon)."]}